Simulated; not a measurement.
{"property": "how strain changes a point defect's energies", "host": "silicon", "formula": "Si", "defect": "C on a site of Si paired with an interstitial Cl", "symbol": "C_Si–Cl_i", "method": "Plane-wave PAW DFT, in a supercell of 256 sites with one k-point away from Γ, Gaussian smearing of 0.01 eV and no symmetry, at 0 K and without vibrations, dispersion or spin–orbit coupling. Each charge starts from its own lowest site, structure and spin, which a search of many sites, rebonded shapes and random moves had found in r²SCAN and HSE06, without strain and with an older build. Other low shapes or spins were tried again here, and any that came lower was taken. HSE06 relaxed the atoms to 0.005 eV/Å without strain, and to 0.01 at each strain of the series. DD-r²SCAN and r²SCAN each moved the atoms again, without strain. Each method has its own lattice and elastic constants, and its cutoff's middle is 390 eV in HSE06, 450 eV in DD-r²SCAN and 450 eV in r²SCAN. DD-r²SCAN is a dielectric-dependent global hybrid on r²SCAN, whose 8.5% of exact exchange is the inverse of r²SCAN's optical permittivity. G₀W₀ gives only the slope of the host's gap, on r²SCAN's orbitals and lattice and among 6×6×6 k-points, and warned that its gap or screening isn't converged. Each relaxed cell was searched for lower electronic states. A strained one starts from the unstrained structure and magnetic order, so another form may come lower under strain. Dipoles come from the stress less the perfect supercell's, averaged over the defect's own symmetry. Charged formation energies have Kumagai and Oba's correction, with r²SCAN's static permittivity and its slope in the strain. Their dipoles take the band edge's own slope, in place of the program's estimated offset.", "known_error": "Against measurements, and as a share of their mean size, HSE06 missed the volumes of 12 dopants in Si, Ge, GaAs and diamond by 20% on average, the pressure shifts of 16 levels in Si, Ge, GaAs and InP by 19%, and the traceless dipoles of 6 defects in Si and diamond by 26%, with every clear sign right. Most of those levels' shifts are largely the band's own. No other host was checked, and so no oxide or nitride.", "definitions": "Strain and stress are positive in tension. The conventional cell's a lies along x and its b in the plane of x and y, and tensors are listed as xx, yy, zz, yz, xz and xy. The elastic dipole is minus the formation energy's slope in the strain, with the atoms' chemical potentials fixed. The relaxation volume is that energy's slope in the pressure, where 1 Å³ is 6.24 meV/GPa. It's the crystal's change of volume at a fixed number of sites. An atom's listed neighbours are only its nearest, and may leave out bonds that are over about a tenth longer. A charged defect's values depend on where its electrons go, and have the Fermi level tied to the valence band's top unless they name the conduction band. Where a strain splits either edge, dipoles and slopes take its mean, while the series takes the highest valence state and the lowest conduction one. Under biaxial strain the crystal is a film on the named plane with a free face, and under uniaxial stress a bar along the named direction with free sides, both by linear elasticity. Slopes are for the printed orientation under each equivalent plane or direction. The series takes at each sign the one that lowers the energy most, as if the defect could turn.", "notes": ["By the search it can also take the charge -1 and 0, at which it wasn't strained."], "host_crystal": {"space_group": "Fd-3m", "a_b_c_Å": {"HSE06": [5.439, 5.439, 5.439], "DD-r²SCAN": [5.438, 5.438, 5.438], "r²SCAN": [5.444, 5.444, 5.444]}, "volume_per_atom_Å3": {"HSE06": 20.11, "DD-r²SCAN": 20.1, "r²SCAN": 20.17}, "bulk_modulus_GPa": {"HSE06": 98, "DD-r²SCAN": 99, "r²SCAN": 97}, "elastic_constants_in_HSE06_GPa": {"C11": 169, "C12": 63, "C44": 81}, "band_gap_eV": {"HSE06": 1.14, "DD-r²SCAN": 1.13, "r²SCAN": 0.77}, "gap_under_pressure_meV_per_GPa": {"HSE06": -17.8, "DD-r²SCAN": -17.0, "r²SCAN": -17.7, "G₀W₀": -15.4}, "dipole_to_add_per_unit_charge_for_the_conduction_band_in_HSE06_eV": [-1.7, -1.7, -1.7, 0.0, 0.0, 0.0]}, "states": [{"charge": 1, "net_spin_μB": 0, "structure_in_HSE06": {"point_group_within_0.04_Å": "1", "in_words": "One Cl lies between the sites, with 2 Si at 2.14 to 2.16 Å. One C has 4 Si at 1.92 to 2.02 Å, and lies 0.17 Å from a site of Si, which in the perfect crystal has 4 neighbours at a mean 2.35 Å. One Si has 1 C at 1.92 Å, 1 Cl at 2.14 Å and 1 Si at 2.38 Å, and lies 0.90 Å from a site of Si, which in the perfect crystal has 4 neighbours at a mean 2.35 Å. The host's other largest moves are Si by 0.82 Å, Si by 0.38 Å, Si by 0.36 Å and Si by 0.31 Å.", "nearest_atoms_Å": ["C 1.17 0.73 -0.83", "Si 0.32 -0.77 0.02", "Cl -1.49 0.04 0.81", "Si 2.32 -0.42 -2.00", "Si 2.24 1.90 0.40", "Si -0.10 1.90 -1.89", "Si -2.12 1.25 2.48", "Si 1.17 -1.94 1.91", "Si -1.50 -2.08 -0.96"]}, "elastic_dipole_eV": {"HSE06": [-2.1, -3.8, -2.5, 7.3, -7.4, -7.0], "DD-r²SCAN": [-1.5, -3.3, -1.9, 7.7, -7.6, -7.3], "r²SCAN": [-1.4, -3.2, -1.8, 7.6, -7.5, -7.2]}, "relaxation_volume_Å3": {"HSE06": -4.5, "DD-r²SCAN": -3.7, "r²SCAN": -3.5}, "relaxation_volume_with_the_Fermi_level_at_the_conduction_band_Å3": {"HSE06": -7.4, "DD-r²SCAN": -6.4, "r²SCAN": -6.3}, "slopes_of_the_formation_energy": {"meV_per_%_of_biaxial_strain": {"(0 0 1)": {"HSE06": 40, "DD-r²SCAN": 35, "r²SCAN": 32}, "(0 1 0)": {"HSE06": 17, "DD-r²SCAN": 10, "r²SCAN": 9}, "(1 0 0)": {"HSE06": 47, "DD-r²SCAN": 42, "r²SCAN": 40}}, "meV_per_%_of_strain_under_uniaxial_stress": {"[1 1 0]": {"HSE06": 93, "DD-r²SCAN": 94, "r²SCAN": 91}, "[1 -1 0], [0 1 1]": {"HSE06": -56, "DD-r²SCAN": -62, "r²SCAN": -62}, "[1 0 -1]": {"HSE06": -71, "DD-r²SCAN": -77, "r²SCAN": -76}, "[1 0 1]": {"HSE06": 87, "DD-r²SCAN": 86, "r²SCAN": 84}, "[0 1 -1]": {"HSE06": 100, "DD-r²SCAN": 101, "r²SCAN": 99}}}}], "agreement_of_the_methods": "Each of the defect's volumes and slopes has 3 methods. Of the 10 that aren't close to zero, they agree on every sign, and their range is a median 12% of the largest size.", "series_in_HSE06": {"hydrostatic_pressure": {"volume_change_%": [-1.5, 0.0, 1.5], "pressure_GPa": [1.52, 0.0, -1.42], "band_gap_eV": [1.109, 1.136, 1.162], "charge_+1": {"change_in_formation_energy_meV": [-44, 0, 39], "the_same_at_the_conduction_band_meV": [-71, 0, 65], "mean_distance_from_Cl_to_its_2_nearest_Si_Å": [2.142, 2.146, 2.15], "mean_distance_from_C_to_its_4_nearest_Si_Å": [1.979, 1.99, 2.001]}}, "biaxial_strain_on_(0 0 1)_unless_another_is_named": {"strain_%": [-2.0, -1.0, 0.0, 1.0, 2.0], "stress_GPa": [-3.92, -1.9, 0.0, 1.8, 3.49], "volume_change_per_unit_strain": 1.26, "band_gap_eV": [0.89, 1.015, 1.136, 0.965, 0.799], "rise_of_the_valence_top_beyond_its_mean_slope_meV": [97, 46, 0, 86, 169], "what_spin–orbit_coupling_would_add_to_that_rise_meV": [0, 0, 0, -14, -16], "charge_+1": {"plane": ["(1 0 0)", "(1 0 0)", null, "(0 1 0)", "(0 1 0)"], "change_in_formation_energy_meV": [-15, -5, 0, 100, 192], "the_same_at_the_conduction_band_meV": [-261, -126, 0, -71, -145], "mean_distance_from_Cl_to_its_2_nearest_Si_Å": [2.142, 2.144, 2.146, 2.151, 2.156], "mean_distance_from_C_to_its_4_nearest_Si_Å": [1.97, 1.98, 1.99, 1.999, 2.007]}}, "uniaxial_stress_along_[1 1 0]_unless_another_is_named": {"strain_%": [-1.0, 0.0, 1.0], "stress_GPa": [-1.76, 0.0, 1.7], "volume_change_per_unit_strain": 0.59, "band_gap_eV": [1.027, 1.136, 1.048], "rise_of_the_valence_top_beyond_its_mean_slope_meV": [74, 0, 40], "what_spin–orbit_coupling_would_add_to_that_rise_meV": [-13, 0, -5], "charge_+1": {"direction": ["[0 1 -1]", null, "[1 0 -1]"], "change_in_formation_energy_meV": [-28, 0, -32], "the_same_at_the_conduction_band_meV": [-138, 0, -120], "mean_distance_from_Cl_to_its_2_nearest_Si_Å": [2.146, 2.146, 2.151], "mean_distance_from_C_to_its_4_nearest_Si_Å": [1.986, 1.99, 1.993]}}}, "run_times": ["r²SCAN relaxation and search for lower states of the perfect supercell, in the DFT code (256 atoms): 158 s on 16 vCPUs (AMD EPYC).", "r²SCAN relaxation, in the DFT code, 2 runs (257 atoms): 91 to 106 s each on 8 vCPUs (AMD EPYC).", "HSE06 relaxation and search for lower states of the perfect supercell, in the DFT code (256 atoms): 30 s on one H200.", "HSE06 relaxation and search for lower states, in the DFT code (257 atoms): 37 s on one H200.", "HSE06 relaxations and searches for lower states under strain of the perfect supercell, in the DFT code, 2 runs (256 atoms): 59 to 103 s each on one H100.", "HSE06 relaxations and searches for lower states under strain of the perfect supercell, in the DFT code, 3 runs (256 atoms): 56 to 110 s each on one H200.", "HSE06 relaxations and searches for lower states under strain, in the DFT code (257 atoms): 254 s on one H200.", "DD-r²SCAN relaxation and search for lower states of the perfect supercell, in the DFT code (256 atoms): 47 s on one H200.", "DD-r²SCAN relaxation and search for lower states, in the DFT code (257 atoms): 47 s on one H200.", "r²SCAN relaxation and search for lower states, in the DFT code (257 atoms): 181 s on 16 vCPUs (Intel Xeon)."]}